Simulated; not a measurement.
{"formula": "CdMnPoO6", "space_group": "P-31c", "property": "band gap", "method": {"name": "HSE06, without phonons or spin–orbit coupling, but for the values that name the coupling", "program": "dft", "known_error": "In our tests on 44 magnetic insulators of 3d metals, HSE06 missed the measured gap, mostly an edge of absorption, by 0.7 eV on average, and was usually too wide."}, "notes": ["Whether the gap is direct is judged in the zone of the magnetic cell, which is twice as large as the crystal's primitive cell and folds its bands.", "Excitations within a partly filled d shell can absorb light far below this gap.", "That is with the moments along c, and is only an estimate, since a magnet's band edges may be other states in the two methods.", "The remaining notes are on the crystal's structure and ground state.", "Nearly all the compounds of Po from which the hull is built are copies of like elements' compounds, so a missing competing phase is likelier than usual.", "A non-collinear magnetic order, of which none was calculated, may be lower.", "r²SCAN can choose the wrong magnetic order, or give one to a crystal that really has none."], "values": {"band_gap_eV": 2.54, "gap_type": "indirect, but nearly direct", "least_direct_gap_eV": 2.56, "band_gap_with_spin_orbit_eV": 2.57}, "structure": {"cell": {"a": 5.194, "c": 9.63}, "sites": [["Cd", "2b", 0, 0, 0], ["Mn", "2c", "1/3", "2/3", 0.25], ["Po", "2d", "2/3", "1/3", 0.25], ["O", "12i", 0.0233, 0.3778, 0.1381]], "relaxed_in": "r²SCAN", "starting_structure": "a guess, made by putting other elements into another crystal's structure, with its cell estimated from like compounds, by learned potentials and a fit to DFT's volumes"}, "ground_state": {"method": "r²SCAN", "program": "dft", "energy_above_hull_meV_per_atom": 82, "band_gap_eV": 1.25, "band_gap_with_spin_orbit_eV": 1.28, "magnetic_order": "antiferromagnetic"}, "notes_on_the_results": {"notes": ["The gap with spin–orbit coupling is HSE06's, plus the 0.03 eV that the coupling adds to the gap in r²SCAN on this structure."]}, "run_times": {"this_property": ["HSE06 single point with band energies (36 atoms, 16 k-points, bands at 4 k-points, spin-polarised): 2.4 min on 32 vCPUs (Intel Xeon)."]}}